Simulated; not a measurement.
{"what": "One Ar atom of 25 eV hits bare W(110), after adding 7.1 Cl per nm², along the normal, as an ion from a plasma would", "aimed_at": "point 1 of an evenly scattered sequence", "series": "Other records change one of the energy, the projectile, the angle, the aim and the surface.", "method": "Born–Oppenheimer dynamics on r²SCAN forces from plane-wave PAW DFT in VASP, at a cutoff of 400 eV, with the PAW files W_sv_GW, Cl_h and Ar_GW, the Γ point, Gaussian smearing of 0.2 eV and no dipole correction. Our script moved the atoms by velocity Verlet, with a varying time step. The slab was relaxed in r²SCAN, to forces of 0.04 eV/Å, and starts at rest, with no thermal or zero-point motion. The Ar arrives as a neutral atom with 25 eV far from the surface, and stands for an ion that has been neutralised on its way in. The atoms at the slab's back are on weak springs, with friction and a mass of at least 16 daltons, so that they take up the shock as a deep solid would. Atoms over 6.4 Å to the side of the first contact have a weaker friction, which takes up what would have spread sideways, unless the projectile has touched them or they're off their sites. Spin-polarised states are tried as atoms come loose, but only for H and for those with two or more unpaired electrons when free, and not always for fast ones, which can be taken out from 1 Å beyond a bond's length. If a trial's state is lower, and the atom or group that gains the moment is loose, that gets the difference back as motion, having been pulled back by too high a state. Otherwise the difference is lost. Whatever comes clear of the slab is taken out of the cell, and its energy is corrected for the rest of its way by calculating it and the slab apart. The run ends 60 fs after the last atom had 1 eV or was on its way out, or at a limit of time or steps. It goes on for up to 510 fs after the hardest collision while a halogen, or a projectile heavier than He, is driven in and most of the energy is potential, since it may then rebound. If a bond has changed, an atom other than H is over 2 Å from its place, or the slab has gained or lost an atom, it's then relaxed with its back held, which is a sudden quench.", "surface": "The slab was cut from the bulk crystal, with 5 atomic layers. The lowest 2 are held at the bulk's places. The modified layer is the lowest of 12,001 structures that a search on learned potentials tried, of which r²SCAN+rVV10 in our DFT code relaxed and ranked the best. It needn't be the form that a plasma leaves. For this impact it was repeated sideways, to 3 times the area. The cell is W₁₈₀Cl₁₈, over 254 Å², and 10.9 Å thick. Here only 36 atoms count as its back, and the rest are free. Before the impact, as judged by distance, 18 of the cell's 18 Cl atoms are already bonded to the host.", "known_errors": "This is one trajectory, and no yield or mean. The first collision changes smoothly with the aim and the energy, but what leaves and what damage stays can change wholly with a shift of a few tenths of an Å, as a real surface's vibrations would bring. The surface is undamaged, where one under a plasma is soon disordered. The electrons stay in their ground state, so an ion's neutralisation energy and any heating of the electrons are left out. Along the part of its path that lies no more than 1 Å outside the slab, Lindhard and Scharff's formula puts the projectile's loss to them at 2.2 eV (9% of its energy), which is only a rough guide for so slow an atom. The usual cells' sizes and frictions were tested with the learned potential NEP89 and a ZBL repulsion, on 780 impacts of Ar at 25 to 75 eV on 13 surfaces, against cells of about 800 to 1,500 atoms, which for the amorphous ones were wider but no deeper. The projectile's fate was the same in 97%, and the energy that it kept differed by a mean 0.4% of the impact's. Where either cell lost an atom off its top, both lost as many in about 70%. The counts of broken bonds differed by 28% of their mean. This sort of impact hasn't been checked against measurements.", "depths": "Depths count down from the host's top, which is the highest atom of its own elements in the slab at rest, outside any loose molecule, and are negative above that. Bonds are judged by distance.", "first_atoms_near_the_line_of_flight_in_r²SCAN": [{"atom": "Cl", "depth_Å": -1.9, "off_the_line_by_Å": 1.48, "bonded_to": "3 W", "its_shortest_bond_Å": 2.46, "Bader_charge_e": -0.61}, {"atom": "W", "depth_Å": 0.02, "off_the_line_by_Å": 0.57, "bonded_to": "10 W and 2 Cl", "its_shortest_bond_Å": 2.58, "Bader_charge_e": 0.3}, {"atom": "W", "depth_Å": 2.24, "off_the_line_by_Å": 1.65, "bonded_to": "14 W", "its_shortest_bond_Å": 2.72, "Bader_charge_e": 0.05}, {"atom": "W", "depth_Å": 2.24, "off_the_line_by_Å": 1.68, "bonded_to": "14 W", "its_shortest_bond_Å": 2.63, "Bader_charge_e": 0.08}], "outcome_in_r²SCAN": "The Ar is reflected, and keeps 6.21 eV (24.8% of its energy). Nothing else leaves within 253 fs. Once relaxed, atoms of the slab that have moved by over 1 Å: 6 Cl (the deepest began 1.9 Å above the host's top). The furthest move is 2.32 Å. Bonds between its remaining atoms that are broken: 8 W–Cl. New ones: 7 W–Cl (2.46 to 2.74 Å).", "the_trajectory_in_r²SCAN": {"fs": 253, "steps": 96, "the_projectile's_greatest_depth_Å": -1.4, "its_closest_approaches_Å": {"Cl": 1.93, "W": 1.87}, "what_came_clear": [{"what": "Ar", "through": "the top", "clear_after_fs": 143, "kinetic_energy_far_away_eV": 6.21, "degrees_from_the_normal": 20, "turned_by_degrees": 160, "cost_of_the_rest_of_its_way_when_taken_out_eV": 0.01}], "greatest_kinetic_energy_of_one_of_the_slab's_atoms_eV": {"W": {"in_the_trajectory": 2.47, "from_a_head-on_collision_of_two_free_atoms": 14.66}, "Cl": {"in_the_trajectory": 5.05, "from_a_head-on_collision_of_two_free_atoms": 24.91}}, "where_the_energy_is_at_the_end_eV": {"the_motion_of_all_that_left": 6.21, "the_motion_of_all_that_stayed": 6.63, "potential_energy": 9.38, "taken_up_by_friction": 2.81, "lost_by_the_total's_error": -0.04}, "some_steps": {"columns": ["fs", "the projectile's depth, Å", "its kinetic energy, eV", "its nearest atom, Å", "the slab's kinetic energy, eV", "the potential energy, eV"], "rows": [[1.2, -5.26, 25.01, "Cl 3.68", 0.0, -0.02], [7.1, -4.61, 24.93, "Cl 3.09", 0.0, 0.06], [13.0, -3.96, 24.19, "Cl 2.55", 0.01, 0.77], [19.2, -3.32, 21.05, "Cl 2.10", 0.23, 3.7], [26.0, -2.68, 15.12, "Cl 1.93", 2.22, 7.64], [34.1, -2.08, 11.14, "Cl 2.19", 6.06, 7.73], [44.0, -1.55, 5.95, "W 1.87", 6.87, 12.19], [70.7, -1.81, 4.6, "W 2.24", 12.78, 7.62], [95.7, -3.03, 6.15, "Cl 3.14", 9.68, 9.16], [119.5, -4.25, 6.23, "Cl 3.50", 8.0, 10.49], [143.2, -5.47, 6.22, "Cl 4.11", 6.16, 11.85], [186.0, null, null, null, 7.64, 9.66], [226.2, null, null, null, 7.7, 8.82]]}}, "the_hardest_collision": {"about": "The step with the greatest force on the projectile, before anything had left. Its potential energy counts from the slab at rest and the projectile far away, and is a single point in each method on r²SCAN's structures. ", "fs": 44.0, "depth_Å": -1.55, "nearest_atom": "W", "distance_Å": 1.87, "r²SCAN_force_eV_per_Å": 20.7, "the_projectile's_kinetic_energy_eV": 5.95, "potential_energy_eV": {"r²SCAN": 12.19, "r²SCAN+rVV10": 11.93, "PBEsol": 11.07, "RPBE": 13.11}, "the_methods'_spread": "2.04 eV, which is 8% of the impact's energy"}, "afterwards": {"about": "The slab was relaxed in r²SCAN to forces of 0.04 eV/Å, which can leave a few tenths of an eV of strain. The lasting energy is that of this slab, and of each atom or group that was taken out, relaxed and at rest, over the untouched slab's and the free projectile's. The other methods' are single points on r²SCAN's structures. One k-point couples the damage to its periodic images, so each method's value includes +0.23 eV, by which a shifted 2×2 mesh changes r²SCAN's on the same structures.", "lasting_energy_eV (negative is downhill)": {"r²SCAN": 1.68, "r²SCAN+rVV10": 1.66, "PBEsol": 1.59, "RPBE": 1.8}, "methods_on_its_sign": "they agree", "starting_places_with_no_like_atom_within_1_Å": "6 Cl", "the_furthest_moves_of_over_1_Å": ["Cl from 1.20 0.87 1.90 to 1.86 3.09 1.93", "Cl from -0.80 -2.06 1.94 to -2.14 -3.39 1.94", "Cl from -2.70 1.98 1.94 to -3.47 3.59 1.90", "Cl from 1.11 -6.10 1.94 to 0.56 -4.73 1.86", "Cl from -2.44 -5.81 1.88 to -2.00 -7.18 1.91", "Cl from 4.24 2.28 1.89 to 5.24 3.24 1.88"]}, "starting_structure": {"about": "36 atoms at and beneath the first contact, relaxed in r²SCAN. All places are in Cartesian Å, with x and y from the aim, and z from the host's top. The line of flight crosses x = y = 0 at z = 3.93.", "cell": [[-5.719, 12.132, 0.0], [-15.251, -12.132, 0.0], [0.0, 0.0, 24.9]], "atoms": ["Cl -2.70 1.98 1.94", "Cl -0.80 -2.06 1.94", "Cl 1.20 0.87 1.90", "Cl 3.09 -3.17 1.90", "Cl -0.72 4.92 1.90", "Cl -4.35 -1.77 1.88", "Cl 4.24 2.28 1.89", "W 3.10 0.73 0.00", "W 1.20 4.77 0.00", "W -1.72 3.51 -0.02", "W 2.09 -4.58 -0.02", "W 0.18 -0.53 -0.02", "W -2.62 -1.85 -0.02", "W -4.53 2.19 -0.02", "W 3.53 3.53 -0.10", "W -5.05 -0.51 -0.11", "W 5.44 -0.51 -0.10", "W 0.69 2.20 -0.11", "W 2.59 -1.85 -0.11", "W -2.16 0.80 -0.14", "W -0.26 -3.24 -0.14", "W 2.12 2.84 -2.22", "W 4.02 -1.20 -2.22", "W -3.61 0.15 -2.23", "W -1.70 -3.89 -2.23", "W 4.50 1.50 -2.24", "W -4.08 -2.54 -2.24", "W 1.64 0.16 -2.24", "W -0.74 1.50 -2.24", "W 1.16 -2.54 -2.24", "W -0.27 4.20 -2.24", "W -1.22 -1.20 -2.28", "W -3.12 2.85 -2.28", "W 0.21 -0.51 -4.47", "W 0.68 2.18 -4.49", "W -2.18 0.84 -4.50"]}, "run_times": ["r²SCAN relaxation in VASP (198 atoms): 14,165 s on 60 vCPUs (AMD EPYC).", "single points of a free atom or molecule in VASP, in several spin states (r²SCAN) (1 atoms): 32 s on 16 vCPUs (AMD EPYC).", "a leg of a r²SCAN trajectory in VASP, 4 runs (199 atoms): 10,948 to 12,243 s each on 60 vCPUs (AMD EPYC, Intel Xeon).", "r²SCAN relaxation in VASP, after an impact (198 atoms): 8,104 s on 60 vCPUs (Intel Xeon).", "single points in VASP (r²SCAN, r²SCAN+rVV10, PBEsol, RPBE), 3 runs (198 to 199 atoms): 2,625 to 8,087 s each on 60 vCPUs (AMD EPYC, Intel Xeon).", "single points of a free atom or molecule in VASP, in several spin states (r²SCAN, r²SCAN+rVV10, PBEsol, RPBE) (1 atoms): 54 s on 16 vCPUs (AMD EPYC).", "single point in VASP (r²SCAN), 2 runs (198 atoms): 4,274 to 5,649 s each on 60 vCPUs (AMD EPYC, Intel Xeon).", "r²SCAN single point in VASP, with Bader's charges by critic2 (198 atoms): 3,176 s on 60 vCPUs (AMD EPYC)."]}